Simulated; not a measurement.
{"series": "A film of tetragonal (P4₂/nmc) Hf₀.₅Zr₀.₅O₂ (100), 8 cation planes thick, at the polar bulk's lattice, between two like electrodes", "what_changes": "both electrodes", "about": "These values are gathered from the members' own records, and the series may have further members that aren't given here. A pair of members is compared in the methods that have both. The methods disagree on it if two put it in opposite orders, each by more than any stated margin, and it's otherwise too close to tell if one is within that margin. Signs are counted likewise. A percentage is null where the mean size is within the margin. Agreement between methods doesn't show that they're right.", "quantities": [{"quantity": "the mean of the two faces' electron barriers, with HSE06's band edges, in eV", "methods_and_checks": ["Each is a shorted, periodic stack at 0 K, relaxed in r²SCAN+rVV10 in VASP from one domain, with interfaces that the learned potential PET-MAD proposed. The other methods are single points on that structure. The electrodes are strained onto the film, by amounts and in cells that can differ between members. An alloy is one ordered arrangement. A stack with an electrode of pure Fe, Co or Ni has collinear spin, and any other has no spin, even if it's magnetic. A barrier is the distance from the Fermi level to the film's band edge, extrapolated to its outermost cations along the straight line of the electrostatic potential at its middle's atoms, whose slope is the field. In a polar (001) fluorite that line is fitted with a tail from each face, which falls to 31% a plane, so its field is the one that the middle would have without the faces' distortions. The values with HSE06's edges are r²SCAN+rVV10's, moved by HSE06's shift of the edge in the film's bulk, so for one bulk their changes are r²SCAN+rVV10's own. These ideal interfaces miss our marks against measured ones, which are rough, oxidised and full of defects. Our 52 barriers with HSE06's edges are a mean of 0.6 eV (28%) off, counting three that we couldn't calculate as wholly wrong, and their changes between electrodes 0.47 eV (94%), with 71% of signs right. In GaN the Fermi level always came out too near the valence band, by up to 1.2 eV. In our own tests, HSE06 in the whole stack differed from its edges alone by a mean of 0.15 eV, and by up to 0.7 (25%). An electrode twice as thick moved two stacks' barriers by up to 0.07 eV (3%), and Quantum ESPRESSO matched VASP's PBEsol barriers to a mean of 0.01 eV (under 1%). Faces of nearly the same energy can have very different barriers, and the search can miss a lower one. Between HfO₂, Hf₀.₅Zr₀.₅O₂ and ZrO₂ on one electrode, beyond the usual shift between those films, 30% of the barriers differed by over 0.25 eV (14% of their mean), and the worst by 2.5 eV, which can reverse the change on switching. So such a difference may come from the face that was found, and not from the film or electrode."], "members": [{"member": "Ir(110)", "note": "Its cell has 79 Å², with an electrode strained by up to 4%. The film is reconstructed at a face, which can move a barrier by several tenths of an eV.", "HSE06's edges on r²SCAN+rVV10's line-up": 2.43}, {"member": "Mo(110)", "note": "Its cell has 79 Å², with an electrode strained by up to 3%.", "HSE06's edges on r²SCAN+rVV10's line-up": 1.59}, {"member": "Ni(001)", "note": "Its cell has 53 Å², with an electrode strained by up to 3%.", "HSE06's edges on r²SCAN+rVV10's line-up": 1.65}, {"member": "O-ended IrO₂(100)", "note": "Its cell has 79 Å², with an electrode strained by up to 5%. The film is reconstructed at a face, which can move a barrier by several tenths of an eV. It has doubts on spin.", "HSE06's edges on r²SCAN+rVV10's line-up": 3.1}, {"member": "O-ended RuO₂(100)", "note": "Its cell has 79 Å², with an electrode strained by up to 4%. The film is reconstructed at a face, which can move a barrier by several tenths of an eV. It has doubts on spin.", "HSE06's edges on r²SCAN+rVV10's line-up": 3.37}, {"member": "Pt(110)", "note": "Its cell has 79 Å², with an electrode strained by up to 6%. The film is reconstructed at a face, which can move a barrier by several tenths of an eV. It has doubts on a distorted electrode.", "HSE06's edges on r²SCAN+rVV10's line-up": 2.63}, {"member": "Ru(0001)", "note": "Its cell has 79 Å², with an electrode strained by up to 6%. The film is reconstructed at a face, which can move a barrier by several tenths of an eV.", "HSE06's edges on r²SCAN+rVV10's line-up": 2.32}, {"member": "RuAl(110)", "note": "Its cell has 79 Å², with an electrode strained by up to 3%.", "HSE06's edges on r²SCAN+rVV10's line-up": 1.74}, {"member": "Ti-ended TiN(111)", "note": "Its cell has 79 Å², with an electrode strained by up to 1%.", "HSE06's edges on r²SCAN+rVV10's line-up": 1.05}, {"member": "W(110)", "note": "Its cell has 79 Å², with an electrode strained by up to 2%.", "HSE06's edges on r²SCAN+rVV10's line-up": 1.59}]}, {"quantity": "the mean of the two faces' electron barriers, in eV", "methods_and_checks": ["Each is a shorted, periodic stack at 0 K, relaxed in r²SCAN+rVV10 in VASP from one domain, with interfaces that the learned potential PET-MAD proposed. The other methods are single points on that structure. The electrodes are strained onto the film, by amounts and in cells that can differ between members. An alloy is one ordered arrangement. A stack with an electrode of pure Fe, Co or Ni has collinear spin, and any other has no spin, even if it's magnetic. A barrier is the distance from the Fermi level to the film's band edge, extrapolated to its outermost cations along the straight line of the electrostatic potential at its middle's atoms, whose slope is the field. In a polar (001) fluorite that line is fitted with a tail from each face, which falls to 31% a plane, so its field is the one that the middle would have without the faces' distortions. These ideal interfaces miss our marks against measured ones, which are rough, oxidised and full of defects. Our 52 barriers with HSE06's edges are a mean of 0.6 eV (28%) off, counting three that we couldn't calculate as wholly wrong, and their changes between electrodes 0.47 eV (94%), with 71% of signs right. In GaN the Fermi level always came out too near the valence band, by up to 1.2 eV. In our own tests, HSE06 in the whole stack differed from its edges alone by a mean of 0.15 eV, and by up to 0.7 (25%). An electrode twice as thick moved two stacks' barriers by up to 0.07 eV (3%), and Quantum ESPRESSO matched VASP's PBEsol barriers to a mean of 0.01 eV (under 1%). Faces of nearly the same energy can have very different barriers, and the search can miss a lower one. Between HfO₂, Hf₀.₅Zr₀.₅O₂ and ZrO₂ on one electrode, beyond the usual shift between those films, 30% of the barriers differed by over 0.25 eV (14% of their mean), and the worst by 2.5 eV, which can reverse the change on switching. So such a difference may come from the face that was found, and not from the film or electrode."], "members": [{"member": "Ir(110)", "note": "Its cell has 79 Å², with an electrode strained by up to 4%. The film is reconstructed at a face, which can move a barrier by several tenths of an eV.", "r²SCAN+rVV10": 1.99, "PBEsol": 1.7, "LDA": 1.64, "RPBE": 1.75, "TASK": 2.35}, {"member": "Mo(110)", "note": "Its cell has 79 Å², with an electrode strained by up to 3%.", "r²SCAN+rVV10": 1.16, "PBEsol": 0.93, "LDA": 0.88, "RPBE": 0.99, "TASK": 1.4}, {"member": "Ni(001)", "note": "Its cell has 53 Å², with an electrode strained by up to 3%.", "r²SCAN+rVV10": 1.21, "PBEsol": 1.05, "LDA": 1.02, "RPBE": 1.07}, {"member": "O-ended IrO₂(100)", "note": "Its cell has 79 Å², with an electrode strained by up to 5%. The film is reconstructed at a face, which can move a barrier by several tenths of an eV. It has doubts on spin.", "r²SCAN+rVV10": 2.66, "PBEsol": 2.21, "LDA": 2.15, "RPBE": 2.3, "TASK": 3.16}, {"member": "O-ended RuO₂(100)", "note": "Its cell has 79 Å², with an electrode strained by up to 4%. The film is reconstructed at a face, which can move a barrier by several tenths of an eV. It has doubts on spin.", "r²SCAN+rVV10": 2.93, "PBEsol": 2.47, "LDA": 2.42, "RPBE": 2.59, "TASK": 3.41}, {"member": "Pt(110)", "note": "Its cell has 79 Å², with an electrode strained by up to 6%. The film is reconstructed at a face, which can move a barrier by several tenths of an eV. It has doubts on a distorted electrode.", "r²SCAN+rVV10": 2.19, "PBEsol": 1.92, "LDA": 1.86, "RPBE": 1.97, "TASK": 2.58}, {"member": "Ru(0001)", "note": "Its cell has 79 Å², with an electrode strained by up to 6%. The film is reconstructed at a face, which can move a barrier by several tenths of an eV.", "r²SCAN+rVV10": 1.89, "PBEsol": 1.59, "LDA": 1.53, "RPBE": 1.66, "TASK": 2.21}, {"member": "RuAl(110)", "note": "Its cell has 79 Å², with an electrode strained by up to 3%.", "r²SCAN+rVV10": 1.3, "PBEsol": 1.07, "LDA": 1.0, "RPBE": 1.12, "TASK": 1.58}, {"member": "Ti-ended TiN(111)", "note": "Its cell has 79 Å², with an electrode strained by up to 1%.", "r²SCAN+rVV10": 0.61, "PBEsol": 0.47, "LDA": 0.44, "RPBE": 0.49, "TASK": 0.75}, {"member": "W(110)", "note": "Its cell has 79 Å², with an electrode strained by up to 2%.", "r²SCAN+rVV10": 1.16, "PBEsol": 0.93, "LDA": 0.86, "RPBE": 0.98, "TASK": 1.41}], "agreement": {"margin": 0.05, "all methods": {"on_each_member's_sign": {"agree": 10, "disagree": 0}, "on_each_pair's_order": {"agree": 41, "disagree": 0, "too_close_to_tell": 4}}, "PBEsol against r²SCAN+rVV10": {"on_each_member's_sign": {"agree": 10, "disagree": 0}, "on_each_pair's_order": {"agree": 41, "disagree": 0, "too_close_to_tell": 4}, "mean_difference": -0.276, "mean_absolute_difference_as_percent_of_the_mean_size": 16.1, "mean_absolute_difference_in_changes_between_members_as_percent_of_their_mean_size": 13.9}, "LDA against r²SCAN+rVV10": {"on_each_member's_sign": {"agree": 10, "disagree": 0}, "on_each_pair's_order": {"agree": 41, "disagree": 0, "too_close_to_tell": 4}, "mean_difference": -0.33, "mean_absolute_difference_as_percent_of_the_mean_size": 19.3, "mean_absolute_difference_in_changes_between_members_as_percent_of_their_mean_size": 14.9}, "RPBE against r²SCAN+rVV10": {"on_each_member's_sign": {"agree": 10, "disagree": 0}, "on_each_pair's_order": {"agree": 41, "disagree": 0, "too_close_to_tell": 4}, "mean_difference": -0.218, "mean_absolute_difference_as_percent_of_the_mean_size": 12.7, "mean_absolute_difference_in_changes_between_members_as_percent_of_their_mean_size": 10.4}, "TASK against r²SCAN+rVV10": {"on_each_member's_sign": {"agree": 9, "disagree": 0}, "on_each_pair's_order": {"agree": 35, "disagree": 0, "too_close_to_tell": 1}, "mean_difference": 0.329, "mean_absolute_difference_as_percent_of_the_mean_size": 18.6, "mean_absolute_difference_in_changes_between_members_as_percent_of_their_mean_size": 15.2}}}, {"quantity": "the energy over the polar capacitor's, in meV per formula unit", "methods_and_checks": ["Each is a shorted, periodic stack at 0 K, relaxed in r²SCAN+rVV10 in VASP from one domain, with interfaces that the learned potential PET-MAD proposed. The other methods are single points on that structure. The electrodes are strained onto the film, by amounts and in cells that can differ between members. An alloy is one ordered arrangement. A stack with an electrode of pure Fe, Co or Ni has collinear spin, and any other has no spin, even if it's magnetic. These energies have no measured values to be checked against. Faces of nearly the same energy can have very different barriers, and the search can miss a lower one. Between HfO₂, Hf₀.₅Zr₀.₅O₂ and ZrO₂ on one electrode, beyond the usual shift between those films, 30% of the barriers differed by over 0.25 eV (14% of their mean), and the worst by 2.5 eV, which can reverse the change on switching. So such a difference may come from the face that was found, and not from the film or electrode."], "members": [{"member": "Ir(110)", "note": "Its cell has 79 Å², with an electrode strained by up to 4%. The film is reconstructed at a face, which can move a barrier by several tenths of an eV.", "r²SCAN+rVV10": 57.72, "PBEsol": 50.73, "LDA": 54.78, "RPBE": 31.37}, {"member": "Mo(110)", "note": "Its cell has 79 Å², with an electrode strained by up to 3%.", "r²SCAN+rVV10": 49.49, "PBEsol": 45.0, "LDA": 37.02, "RPBE": 60.73}, {"member": "Ni(001)", "note": "Its cell has 53 Å², with an electrode strained by up to 3%.", "r²SCAN+rVV10": 79.64, "PBEsol": 79.64, "LDA": 76.67, "RPBE": 77.07}, {"member": "O-ended IrO₂(100)", "note": "Its cell has 79 Å², with an electrode strained by up to 5%. The film is reconstructed at a face, which can move a barrier by several tenths of an eV. It has doubts on spin.", "r²SCAN+rVV10": -16.76, "PBEsol": -15.82, "LDA": -20.34, "RPBE": -5.23}, {"member": "O-ended RuO₂(100)", "note": "Its cell has 79 Å², with an electrode strained by up to 4%. The film is reconstructed at a face, which can move a barrier by several tenths of an eV. It has doubts on spin.", "r²SCAN+rVV10": -9.22, "PBEsol": -8.3, "LDA": -8.86, "RPBE": -5.11}, {"member": "Pt(110)", "note": "Its cell has 79 Å², with an electrode strained by up to 6%. The film is reconstructed at a face, which can move a barrier by several tenths of an eV. It has doubts on a distorted electrode.", "r²SCAN+rVV10": 31.53, "PBEsol": 28.48, "LDA": 27.78, "RPBE": 16.19}, {"member": "Ru(0001)", "note": "Its cell has 79 Å², with an electrode strained by up to 6%. The film is reconstructed at a face, which can move a barrier by several tenths of an eV.", "r²SCAN+rVV10": 87.15, "PBEsol": 76.13, "LDA": 73.3, "RPBE": 79.09}, {"member": "RuAl(110)", "note": "Its cell has 79 Å², with an electrode strained by up to 3%.", "r²SCAN+rVV10": 58.38, "PBEsol": 55.86, "LDA": 48.87, "RPBE": 66.07}, {"member": "Ti-ended TiN(111)", "note": "Its cell has 79 Å², with an electrode strained by up to 1%.", "r²SCAN+rVV10": 30.3, "PBEsol": 32.71, "LDA": 32.56, "RPBE": 32.66}, {"member": "W(110)", "note": "Its cell has 79 Å², with an electrode strained by up to 2%.", "r²SCAN+rVV10": 65.63, "PBEsol": 60.57, "LDA": 52.27, "RPBE": 78.87}], "agreement": {"margin": 3.0, "all methods": {"on_each_member's_sign": {"agree": 10, "disagree": 0}, "on_each_pair's_order": {"agree": 36, "disagree": 3, "too_close_to_tell": 6}}, "PBEsol against r²SCAN+rVV10": {"on_each_member's_sign": {"agree": 10, "disagree": 0}, "on_each_pair's_order": {"agree": 42, "disagree": 1, "too_close_to_tell": 2}, "mean_difference": -2.89, "mean_absolute_difference_as_percent_of_the_mean_size": 7.7, "mean_absolute_difference_in_changes_between_members_as_percent_of_their_mean_size": 12.1}, "LDA against r²SCAN+rVV10": {"on_each_member's_sign": {"agree": 10, "disagree": 0}, "on_each_pair's_order": {"agree": 41, "disagree": 1, "too_close_to_tell": 3}, "mean_difference": -5.98, "mean_absolute_difference_as_percent_of_the_mean_size": 13.4, "mean_absolute_difference_in_changes_between_members_as_percent_of_their_mean_size": 16.9}, "RPBE against r²SCAN+rVV10": {"on_each_member's_sign": {"agree": 10, "disagree": 0}, "on_each_pair's_order": {"agree": 37, "disagree": 1, "too_close_to_tell": 7}, "mean_difference": -0.215, "mean_absolute_difference_as_percent_of_the_mean_size": 21.1, "mean_absolute_difference_in_changes_between_members_as_percent_of_their_mean_size": 36.9}}}]}